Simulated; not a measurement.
{"subject": "Diffusion of Ag along the Σ17 (410)[001] symmetric tilt boundary of Cu (fcc)", "series": ["Solutes and the host's own atoms diffusing along the Σ17 (410)[001] symmetric tilt boundary of Cu (fcc), in which the moving element changes", "Diffusion of Ag along grain boundaries of Cu (fcc), in which the boundary changes", "Diffusion of Ag along the Σ17 (410)[001] symmetric tilt boundary of metals, in which the host changes"], "method": "Plane-wave PAW r²SCAN, at a cutoff of 450 eV, with no spin–orbit coupling, zero-point energy, tunnelling or entropy. The periodic cell has 162 sites and one defect, 9.1 Å from its images. Its size is fixed, as are the atoms at its second boundary, 12.0 Å away. The perfect crystal's cell has 108 sites, and meshes that are about as dense. A learned potential proposed the defect's forms and the hops between them, some of several atoms at once, within about 4.5 Å of the boundary. An optimiser of ours then relaxed on r²SCAN's forces the forms that might be lowest, and the forms and saddles of the lowest routes, aiming at 0.03 eV/Å, on 4 k-points and with a Gaussian smearing of 0.25 eV. Those runs had no spin. It passed by those of the host's hops that the potential, corrected by the case's DFT results, put about 0.3 eV or more under their route's top. Hops in which atoms pass from site to site in a ring round the cell were left out. Each relaxed hop was traced from end to end, in steps that move no atom by more than about 1 Å, so a short one may have no points but its ends and its top. No frequencies were calculated. Each energy is a single point on 32 k-points, with a search for lower electronic states, extrapolated from a smearing of 0.15 eV. There the program solves a few k-points and interpolates to the rest, and the search's trials take a coarser mesh. The other methods are such single points on r²SCAN's deciding structures, on 32 k-points, scaled to their own volume of Cu: PBEsol (360 eV, lengths × 0.9964) and RPBE (360 eV, lengths × 1.0269). Lengths, charges and moments are r²SCAN's. A route is a chain of hops that carries Ag on without end, at least partly along the named direction, and its migration barrier is its highest point over that defect's lowest form. A guest and its vacancy or extra atom travel together, within about half the cell's width, so routes on which they part are left out. Each activation energy counts from the lowest state in its own cell, so where the boundary binds the mover it can have a higher one than the crystal and still carry more. An activation energy adds the cost of forming that defect from the lowest state of Ag in the same cell, with the host's atoms taken from or given to the perfect crystal.", "known_errors": "In random cases without a gap, a second search, twice as hard and on another potential, changed the easiest direction's value by 0.03 eV on average (2% of the mean value), and by over 0.1 eV in 4 of 32, and the other direction's by 0.02 eV on average (1% of the mean value), and by over 0.1 eV in 3 of 32. In tests, mostly of metals' grain boundaries, a new search in a cell of about twice the area changed the easiest direction's value by 0.15 eV on average (8% of the mean value), and by over 0.1 eV in 7 of 12, and the other direction's by 0.13 eV on average (6% of the mean value), and by over 0.1 eV in 3 of 11. One ordered boundary or interface at 0 K isn't a real one, which is more disordered and has many routes.", "lab_check": "This sort missed its lab check, of activation energies in metals. Differences between guests in one metal were off by 0.41 eV, or 148% of their measured size. Differences between metals' self-diffusion were off by 0.50 eV, or 54% of their measured size. Most guests' measurements are of the triple product, which includes segregation, and were compared with the route's top over the guest in the perfect crystal. The median of three of our higher-energy boundaries stood for a polycrystal. Each was taken in its easiest direction, though a real polycrystal needs the harder ones too.", "clean_boundary": {"method": "r²SCAN", "crystal": "fcc", "sigma": 17, "disorientation_deg": 28.07, "energy_J_m2": 0.984, "excess_volume_A": 0.25, "work_of_separation_J_m2": 2.79, "roomiest_hole_radius_A": 2.03, "roomiest_hole_radius_in_the_bulk_A": 1.79, "repeat_in_coincidence_cells": 1, "found_by": "A search of 1,750 trials on interatomic potentials, ranked by the learned PET-MAD, varied the grains' slide, the boundary's number of atoms and its repeat, at the crystal's composition. r²SCAN relaxed the lowest candidates, and this is the lowest of those that ended soundly, or the simplest that ties with it."}, "doubts": ["Some of these results are doubtful; see the notes after them."], "in_the_perfect_crystal": [{"defect": "Ag on a site", "searched": {"PET-MAD": {"starts": 5, "forms": 1}, "r²SCAN": {"forms": 1}}, "forms": [{"form": "A", "Ag": {"neighbours_A": {"Cu": [2.59, 2.59, 2.59, 2.59, 2.59, 2.59, 2.59, 2.59, 2.59, 2.59, 2.59, 2.59]}, "next_atom_beyond_those_A": 3.57, "Voronoi_volume_A3": 12.3, "from_the_nearest_Cu_site_A": 0.0, "Bader_charge_e": -0.17}, "over_the_lowest_form_eV": {"r²SCAN": 0.0}}], "lowest_form_over_the_lowest_state_of_Ag_here_eV": {"r²SCAN": 0.0, "PBEsol": 0.0, "RPBE": 0.0}}, {"defect": "Ag in place of Cu, with one Cu vacancy", "searched": {"PET-MAD": {"starts": 20, "forms": 6, "paths": 13}, "r²SCAN": {"forms": 2, "paths": 2, "further_tops_looked_at": 1}}, "forms": [{"form": "A", "Ag": {"neighbours_A": {"Cu": [2.55, 2.55, 2.55, 2.55, 2.59, 2.59, 2.63, 2.64, 2.64, 2.64, 2.69]}, "next_atom_beyond_those_A": 3.43, "Voronoi_volume_A3": 13.5, "from_the_nearest_Cu_site_A": 0.14, "Bader_charge_e": -0.15}, "emptiest_Cu_site_before_it_was_emptied": {"neighbours_A": {"Cu": [2.53, 2.53, 2.53, 2.53, 2.53, 2.53, 2.53, 2.53, 2.53, 2.53, 2.53, 2.53]}, "next_atom_beyond_those_A": 3.58, "Voronoi_volume_A3": 11.4}, "nearest_atom_to_that_site_now_A": 2.38, "Ag_to_that_A": 2.38, "over_the_lowest_form_eV": {"r²SCAN": 0.0}}, {"form": "B", "Ag": {"neighbours_A": {"Cu": [2.58, 2.59, 2.59, 2.59, 2.59, 2.59, 2.6, 2.6, 2.6, 2.6, 2.6, 2.6]}, "next_atom_beyond_those_A": 3.56, "Voronoi_volume_A3": 12.3, "from_the_nearest_Cu_site_A": 0.02, "Bader_charge_e": -0.17}, "emptiest_Cu_site_before_it_was_emptied": {"neighbours_A": {"Cu": [2.53, 2.53, 2.53, 2.53, 2.53, 2.53, 2.53, 2.53, 2.53, 2.53, 2.53, 2.53]}, "next_atom_beyond_those_A": 3.58, "Voronoi_volume_A3": 11.4}, "nearest_atom_to_that_site_now_A": 2.45, "Ag_to_that_A": 4.36, "over_the_lowest_form_eV": {"r²SCAN": 0.15}}], "lowest_form_over_the_lowest_state_of_Ag_here_eV": {"r²SCAN": 1.0, "PBEsol": 1.11, "RPBE": 0.87}, "main_hops": [{"hop": 1, "between_forms": ["A", "A"], "atoms_that_move_A": [["Ag", 2.24]], "Ag_at_the_top": {"neighbours_A": {"Cu": [2.44, 2.44, 2.44, 2.44, 2.77, 2.77, 2.77, 2.77]}, "next_atom_beyond_those_A": 3.3, "Voronoi_volume_A3": 15.3, "Bader_charge_e": -0.05}, "top_over_its_two_ends_eV": {"r²SCAN": [0.63, 0.63]}, "top_over_the_lowest_form_eV": {"r²SCAN": 0.63}}, {"hop": 2, "between_forms": ["A", "B"], "atoms_that_move_A": [["Cu", 2.43]], "Cu_at_the_top": {"neighbours_A": {"Cu": [2.34, 2.34, 2.34, 2.34]}, "next_atom_beyond_those_A": 2.72, "Voronoi_volume_A3": 14.4, "Bader_charge_e": 0.08}, "top_over_its_two_ends_eV": {"r²SCAN": [0.8, 0.65]}, "top_over_the_lowest_form_eV": {"r²SCAN": 0.8}}], "lowest_route_in_any_direction": {"hops_in_a_repeat": 7, "repeat_A": 2.53, "highest_hop": 2, "migration_barrier_eV": {"r²SCAN": 0.8, "PBEsol": 0.81, "RPBE": 0.69}}}, {"defect": "Ag as an interstitial, or on a site beside an interstitial Cu atom", "not_calculated": "The learned potential put this defect's forms, and any routes that it found, over 1 eV above another's."}], "at_the_boundary": [{"defect": "Ag on a site", "searched": {"PET-MAD": {"starts": 28, "forms": 12}, "r²SCAN": {"forms": 1}}, "forms": [{"form": "A", "Ag": {"height_A": 0.0, "neighbours_A": {"Cu": [2.66, 2.66, 2.69, 2.69, 2.69, 2.7, 2.89, 2.89, 2.92, 2.92, 2.92, 2.92, 2.95, 2.96]}, "next_atom_beyond_those_A": 3.6, "Voronoi_volume_A3": 15.2, "from_the_nearest_Cu_site_A": 0.02, "Bader_charge_e": -0.02}, "over_the_lowest_form_eV": {"r²SCAN": 0.0}}], "lowest_form_over_the_lowest_state_of_Ag_here_eV": {"r²SCAN": 0.0, "PBEsol": 0.0, "RPBE": 0.0}}, {"defect": "Ag in place of Cu, with one Cu vacancy", "searched": {"PET-MAD": {"starts": 256, "forms": 222, "paths": 296}, "r²SCAN": {"forms": 29, "paths": 20, "further_tops_looked_at": 4}}, "forms": [{"form": "A", "Ag": {"height_A": 0.0, "neighbours_A": {"Cu": [2.66, 2.66, 2.7, 2.7, 2.7, 2.7, 2.84, 2.84, 2.89, 2.89, 2.89, 2.89, 2.93, 2.93]}, "next_atom_beyond_those_A": 3.61, "Voronoi_volume_A3": 15.1, "from_the_nearest_Cu_site_A": 0.05, "Bader_charge_e": -0.03}, "emptiest_Cu_site_before_it_was_emptied": {"height_A": 0.0, "neighbours_A": {"Cu": [2.37, 2.37, 2.38, 2.38, 2.38, 2.38, 2.43, 2.43, 2.54, 2.54]}, "next_atom_beyond_those_A": 3.29, "Voronoi_volume_A3": 10.8}, "nearest_atom_to_that_site_now_A": 2.18, "Ag_to_that_A": 3.71, "over_the_lowest_form_eV": {"r²SCAN": 0.0}}, {"form": "B", "Ag": {"height_A": 2.08, "neighbours_A": {"Cu": [2.45, 2.52, 2.55, 2.56, 2.61, 2.63, 2.63, 2.65, 2.69, 2.72, 2.89, 2.92]}, "next_atom_beyond_those_A": 3.49, "Voronoi_volume_A3": 13.1, "from_the_nearest_Cu_site_A": 0.12, "Bader_charge_e": -0.17}, "emptiest_Cu_site_before_it_was_emptied": {"height_A": 0.0, "neighbours_A": {"Cu": [2.37, 2.37, 2.38, 2.38, 2.38, 2.38, 2.43, 2.43, 2.54, 2.54]}, "next_atom_beyond_those_A": 3.29, "Voronoi_volume_A3": 10.8}, "nearest_atom_to_that_site_now_A": 2.14, "Ag_to_that_A": 4.14, "over_the_lowest_form_eV": {"r²SCAN": 0.65}}, {"form": "C", "Ag": {"height_A": 1.79, "neighbours_A": {"Cu": [2.52, 2.54, 2.54, 2.58, 2.61, 2.69, 2.69, 2.74, 2.76, 2.83, 2.91, 2.92, 3.08, 3.19]}, "next_atom_beyond_those_A": 3.69, "Voronoi_volume_A3": 13.6, "from_the_nearest_Cu_site_A": 0.42, "Bader_charge_e": -0.11}, "emptiest_Cu_site_before_it_was_emptied": {"height_A": 1.15, "neighbours_A": {"Cu": [2.31, 2.37, 2.43, 2.43, 2.43, 2.48, 2.55, 2.55, 2.65, 2.65]}, "next_atom_beyond_those_A": 3.39, "Voronoi_volume_A3": 11.9}, "nearest_atom_to_that_site_now_A": 1.34, "Ag_to_that_A": 3.8, "host_atoms_well_off_their_sites": 1, "over_the_lowest_form_eV": {"r²SCAN": 0.8}}, {"form": "D", "Ag": {"height_A": 2.01, "neighbours_A": {"Cu": [2.5, 2.53, 2.56, 2.59, 2.59, 2.59, 2.8, 2.89, 2.92, 2.94, 3.04, 3.13]}, "next_atom_beyond_those_A": 3.33, "Voronoi_volume_A3": 15.0, "from_the_nearest_Cu_site_A": 0.47, "Bader_charge_e": -0.1}, "emptiest_Cu_site_before_it_was_emptied": {"height_A": 1.85, "neighbours_A": {"Cu": [2.37, 2.43, 2.43, 2.49, 2.56, 2.56, 2.59, 2.59, 2.59, 2.59, 2.62, 2.85]}, "next_atom_beyond_those_A": 3.44, "Voronoi_volume_A3": 11.7}, "nearest_atom_to_that_site_now_A": 1.99, "Ag_to_that_A": 1.99, "over_the_lowest_form_eV": {"r²SCAN": 0.88}}, {"form": "E", "Ag": {"height_A": 1.78, "neighbours_A": {"Cu": [2.44, 2.5, 2.51, 2.56, 2.61, 2.61, 2.64, 2.67, 2.69, 2.72, 2.9]}, "next_atom_beyond_those_A": 3.3, "Voronoi_volume_A3": 13.3, "from_the_nearest_Cu_site_A": 0.18, "Bader_charge_e": -0.17}, "emptiest_Cu_site_before_it_was_emptied": {"height_A": 1.53, "neighbours_A": {"Cu": [2.38, 2.38, 2.48, 2.48, 2.48, 2.52, 2.55, 2.55, 2.59, 2.59, 2.65]}, "next_atom_beyond_those_A": 3.06, "Voronoi_volume_A3": 11.8}, "nearest_atom_to_that_site_now_A": 2.0, "Ag_to_that_A": 2.67, "over_the_lowest_form_eV": {"r²SCAN": 1.03}}, {"form": "F", "Ag": {"height_A": 2.11, "neighbours_A": {"Cu": [2.44, 2.51, 2.51, 2.55, 2.6, 2.61, 2.63, 2.68, 2.68, 2.7, 3.0, 3.0]}, "next_atom_beyond_those_A": 3.59, "Voronoi_volume_A3": 13.1, "from_the_nearest_Cu_site_A": 0.1, "Bader_charge_e": -0.18}, "emptiest_Cu_site_before_it_was_emptied": {"height_A": 1.53, "neighbours_A": {"Cu": [2.38, 2.38, 2.48, 2.48, 2.48, 2.52, 2.55, 2.55, 2.59, 2.59, 2.65]}, "next_atom_beyond_those_A": 3.06, "Voronoi_volume_A3": 11.8}, "nearest_atom_to_that_site_now_A": 1.96, "Ag_to_that_A": 3.55, "over_the_lowest_form_eV": {"r²SCAN": 1.07}}, {"form": "G", "Ag": {"height_A": 3.45, "neighbours_A": {"Cu": [2.54, 2.54, 2.55, 2.59, 2.6, 2.61, 2.62, 2.62, 2.65, 2.67, 2.71]}, "next_atom_beyond_those_A": 3.44, "Voronoi_volume_A3": 13.6, "from_the_nearest_Cu_site_A": 0.2, "Bader_charge_e": -0.14}, "emptiest_Cu_site_before_it_was_emptied": {"height_A": 1.85, "neighbours_A": {"Cu": [2.37, 2.43, 2.43, 2.49, 2.56, 2.56, 2.59, 2.59, 2.59, 2.59, 2.62, 2.85]}, "next_atom_beyond_those_A": 3.44, "Voronoi_volume_A3": 11.7}, "nearest_atom_to_that_site_now_A": 2.04, "Ag_to_that_A": 2.39, "over_the_lowest_form_eV": {"r²SCAN": 1.2}}, {"form": "H", "Ag": {"height_A": 1.88, "neighbours_A": {"Cu": [2.48, 2.48, 2.52, 2.53, 2.62, 2.63, 2.64, 2.68, 2.69, 2.7, 2.93]}, "next_atom_beyond_those_A": 3.33, "Voronoi_volume_A3": 13.7, "from_the_nearest_Cu_site_A": 0.1, "Bader_charge_e": -0.15}, "emptiest_Cu_site_before_it_was_emptied": {"height_A": 3.61, "neighbours_A": {"Cu": [2.48, 2.5, 2.5, 2.51, 2.53, 2.53, 2.54, 2.54, 2.54, 2.55, 2.56, 2.56]}, "next_atom_beyond_those_A": 3.52, "Voronoi_volume_A3": 11.4}, "nearest_atom_to_that_site_now_A": 2.47, "Ag_to_that_A": 2.5, "over_the_lowest_form_eV": {"r²SCAN": 1.36}}], "lowest_form_over_the_lowest_state_of_Ag_here_eV": {"r²SCAN": 0.46, "PBEsol": 0.48, "RPBE": 0.38}, "main_hops": [{"hop": 1, "between_forms": ["C", "D"], "atoms_that_move_A": [["Ag", 1.6], ["Cu", 1.36]], "Ag_at_the_top": {"height_A": 1.87, "neighbours_A": {"Cu": [2.47, 2.53, 2.59, 2.63, 2.64, 2.68, 2.72, 2.76]}, "next_atom_beyond_those_A": 3.06, "Voronoi_volume_A3": 15.4, "Bader_charge_e": -0.08}, "top_over_its_two_ends_eV": {"r²SCAN": [0.1, 0.02]}, "top_over_the_lowest_form_eV": {"r²SCAN": 0.9}}, {"hop": 2, "between_forms": ["one that isn't listed", "one that isn't listed"], "atoms_that_move_A": [["Cu", 1.74]], "Cu_at_the_top": {"height_A": 0.53, "neighbours_A": {"Cu": [2.36, 2.36, 2.38, 2.49, 2.55, 2.56, 2.57, 2.71, 2.86]}, "next_atom_beyond_those_A": 2.99, "Voronoi_volume_A3": 13.7, "Bader_charge_e": 0.06}, "top_over_the_lowest_form_eV": {"r²SCAN": 1.05}}, {"hop": 3, "between_forms": ["B", "F"], "atoms_that_move_A": [["Cu", 1.79]], "Cu_at_the_top": {"height_A": 0.4, "neighbours_A": {"Cu": [2.34, 2.35, 2.36, 2.45, 2.49, 2.52, 2.69, 2.77, 2.77, 2.82]}, "next_atom_beyond_those_A": 3.19, "Voronoi_volume_A3": 13.5, "Bader_charge_e": 0.04}, "top_over_its_two_ends_eV": {"r²SCAN": [0.43, 0.02]}, "top_over_the_lowest_form_eV": {"r²SCAN": 1.09}}, {"hop": 4, "between_forms": ["one that isn't listed", "C"], "atoms_that_move_A": [["Cu", 2.22], ["Cu", 1.15]], "Cu_at_the_top": {"height_A": 0.69, "neighbours_A": {"Cu": [2.28, 2.31, 2.31, 2.47, 2.57, 2.57, 2.6, 2.65]}, "next_atom_beyond_those_A": 2.99, "Voronoi_volume_A3": 13.0, "Bader_charge_e": 0.02}, "top_over_the_lowest_form_eV": {"r²SCAN": 1.1}}, {"hop": 5, "between_forms": ["one that isn't listed", "one that isn't listed"], "atoms_that_move_A": [["Ag", 2.08]], "Ag_at_the_top": {"height_A": 2.24, "neighbours_A": {"Cu": [2.43, 2.44, 2.5, 2.52, 2.53, 2.66, 2.77, 2.82]}, "next_atom_beyond_those_A": 3.1, "Voronoi_volume_A3": 15.0, "Bader_charge_e": -0.07}, "top_over_the_lowest_form_eV": {"r²SCAN": 1.61}}, {"hop": 6, "between_forms": ["H", "G"], "atoms_that_move_A": [["Ag", 2.33]], "Ag_at_the_top": {"height_A": 2.36, "neighbours_A": {"Cu": [2.43, 2.46, 2.55, 2.58, 2.68, 2.72, 2.75, 2.82, 2.99, 2.99]}, "next_atom_beyond_those_A": 3.06, "Voronoi_volume_A3": 15.2, "Bader_charge_e": -0.08}, "top_over_its_two_ends_eV": {"r²SCAN": [0.26, 0.42]}, "top_over_the_lowest_form_eV": {"r²SCAN": 1.62}}, {"hop": 7, "between_forms": ["one that isn't listed", "one that isn't listed"], "atoms_that_move_A": [["Cu", 2.24]], "Cu_at_the_top": {"height_A": 1.85, "neighbours_A": {"Cu": [2.33, 2.34, 2.36, 2.36, 2.42, 2.45, 2.68, 2.75, 3.02]}, "next_atom_beyond_those_A": 3.36, "Voronoi_volume_A3": 13.6, "Bader_charge_e": -0.0}, "top_over_the_lowest_form_eV": {"r²SCAN": 1.62}}, {"hop": 8, "between_forms": ["H", "E"], "atoms_that_move_A": [["Cu", 2.47]], "Cu_at_the_top": {"height_A": 2.31, "neighbours_A": {"Cu": [2.36, 2.39, 2.41, 2.55, 2.56, 2.65, 2.65, 2.8, 2.9], "Ag": [2.56]}, "next_atom_beyond_those_A": 3.38, "Voronoi_volume_A3": 13.7, "Bader_charge_e": 0.06}, "top_over_its_two_ends_eV": {"r²SCAN": [0.29, 0.62]}, "top_over_the_lowest_form_eV": {"r²SCAN": 1.65}}], "lowest_route_along_[001]": {"hops_in_a_repeat": 10, "repeat_A": {"[001]": 3.58, "[1-40]": 0.0}, "highest_hop": 4, "migration_barrier_eV": {"r²SCAN": 1.1, "PBEsol": 1.11, "RPBE": 0.94}}, "lowest_route_along_[1-40]": {"hops_in_a_repeat": 27, "repeat_A": {"[001]": 1.79, "[1-40]": 7.37}, "highest_hop": 8, "migration_barrier_eV": {"r²SCAN": 1.65, "PBEsol": 1.71, "RPBE": 1.42}}}, {"defect": "Ag as an interstitial, or on a site beside an interstitial Cu atom", "searched": {"PET-MAD": {"starts": 167, "forms": 73, "paths": 799}, "r²SCAN": {"forms": 15, "paths": 10, "further_tops_looked_at": 7}}, "forms": [{"form": "A", "Ag": {"height_A": 0.0, "neighbours_A": {"Cu": [2.6, 2.65, 2.66, 2.66, 2.68, 2.71, 2.86, 2.87, 2.88, 2.9, 2.96, 2.99, 3.01, 3.03]}, "next_atom_beyond_those_A": 3.41, "Voronoi_volume_A3": 15.1, "from_the_nearest_Cu_site_A": 0.11, "Bader_charge_e": -0.03}, "Cu_atom_farthest_off_a_site": {"height_A": 0.09, "neighbours_A": {"Cu": [2.3, 2.32, 2.33, 2.35, 2.35, 2.36, 2.37, 2.49, 2.56, 2.64, 2.86]}, "next_atom_beyond_those_A": 3.58, "Voronoi_volume_A3": 10.4, "from_the_nearest_Cu_site_A": 1.83}, "Ag_to_that_A": 4.17, "host_atoms_well_off_their_sites": 1, "over_the_lowest_form_eV": {"r²SCAN": 0.0}}, {"form": "B", "Ag": {"height_A": 0.0, "neighbours_A": {"Cu": [2.39, 2.5, 2.5, 2.67, 2.67, 2.89, 2.89, 2.89, 2.89, 3.02, 3.03, 3.03, 3.03]}, "next_atom_beyond_those_A": 3.08, "Voronoi_volume_A3": 14.4, "from_the_nearest_Cu_site_A": 0.42, "Bader_charge_e": -0.05}, "Cu_atom_farthest_off_a_site": {"height_A": 0.0, "neighbours_A": {"Cu": [2.3, 2.3, 2.37, 2.37, 2.37, 2.37, 2.42, 2.42, 2.78, 2.78], "Ag": [2.39]}, "next_atom_beyond_those_A": 3.5, "Voronoi_volume_A3": 10.3, "from_the_nearest_Cu_site_A": 1.97}, "Ag_to_that_A": 2.39, "host_atoms_well_off_their_sites": 1, "over_the_lowest_form_eV": {"r²SCAN": 0.32}}, {"form": "C", "Ag": {"height_A": 0.03, "neighbours_A": {"Cu": [2.55, 2.62, 2.62, 2.63, 2.64, 2.66, 2.67, 2.69, 2.71, 2.77, 2.81, 2.85]}, "next_atom_beyond_those_A": 3.33, "Voronoi_volume_A3": 13.8, "from_the_nearest_Cu_site_A": 0.19, "Bader_charge_e": -0.13}, "Cu_atom_farthest_off_a_site": {"height_A": 0.15, "neighbours_A": {"Cu": [2.28, 2.3, 2.34, 2.36, 2.37, 2.38, 2.4, 2.48, 2.53, 2.59, 2.95]}, "next_atom_beyond_those_A": 3.61, "Voronoi_volume_A3": 10.5, "from_the_nearest_Cu_site_A": 1.84}, "Ag_to_that_A": 3.99, "host_atoms_well_off_their_sites": 1, "over_the_lowest_form_eV": {"r²SCAN": 0.43}}, {"form": "D", "Ag": {"height_A": 1.74, "neighbours_A": {"Cu": [2.5, 2.51, 2.51, 2.57, 2.65, 2.66, 2.67, 2.67, 2.71, 2.73, 2.77, 2.84]}, "next_atom_beyond_those_A": 3.24, "Voronoi_volume_A3": 13.2, "from_the_nearest_Cu_site_A": 0.24, "Bader_charge_e": -0.15}, "Cu_atom_farthest_off_a_site": {"height_A": 0.15, "neighbours_A": {"Cu": [2.3, 2.31, 2.34, 2.36, 2.36, 2.38, 2.4, 2.53, 2.56, 2.56, 2.96]}, "next_atom_beyond_those_A": 3.67, "Voronoi_volume_A3": 10.6, "from_the_nearest_Cu_site_A": 1.78}, "Ag_to_that_A": 4.05, "host_atoms_well_off_their_sites": 1, "over_the_lowest_form_eV": {"r²SCAN": 0.65}}, {"form": "E", "Ag": {"height_A": 1.63, "neighbours_A": {"Cu": [2.5, 2.51, 2.51, 2.51, 2.53, 2.55, 2.58, 2.58, 2.58, 2.71, 2.71, 2.75]}, "next_atom_beyond_those_A": 3.34, "Voronoi_volume_A3": 12.1, "from_the_nearest_Cu_site_A": 0.1, "Bader_charge_e": -0.15}, "Cu_atom_farthest_off_a_site": {"height_A": 0.29, "neighbours_A": {"Cu": [2.28, 2.32, 2.33, 2.35, 2.39, 2.45, 2.46, 2.61, 2.7], "Ag": [2.51]}, "next_atom_beyond_those_A": 3.12, "Voronoi_volume_A3": 11.0, "from_the_nearest_Cu_site_A": 1.75}, "Ag_to_that_A": 2.51, "host_atoms_well_off_their_sites": 1, "over_the_lowest_form_eV": {"r²SCAN": 1.01}}], "lowest_form_over_the_lowest_state_of_Ag_here_eV": {"r²SCAN": 0.33, "PBEsol": 0.33, "RPBE": 0.3}, "main_hops": [{"hop": 1, "between_forms": ["B", "C"], "atoms_that_move_A": [["Cu", 2.51], ["Ag", 2.12], ["Cu", 1.94], ["Cu", 1.9]], "Ag_at_the_top": {"height_A": 0.0, "neighbours_A": {"Cu": [2.55, 2.55, 2.56, 2.58, 2.6, 2.6, 2.74, 2.79, 2.91, 2.92]}, "next_atom_beyond_those_A": 3.27, "Voronoi_volume_A3": 15.1, "Bader_charge_e": -0.06}, "top_over_its_two_ends_eV": {"r²SCAN": [0.75, 0.63]}, "top_over_the_lowest_form_eV": {"r²SCAN": 1.06}}, {"hop": 2, "between_forms": ["one that isn't listed", "one that isn't listed"], "atoms_that_move_A": [["Ag", 2.48], ["Cu", 2.46], ["Cu", 2.18], ["Cu", 2.16], ["Cu", 1.32]], "Ag_at_the_top": {"height_A": 0.78, "neighbours_A": {"Cu": [2.48, 2.48, 2.51, 2.54, 2.55, 2.59, 2.65, 2.66, 2.73, 2.76, 2.94, 3.06]}, "next_atom_beyond_those_A": 3.43, "Voronoi_volume_A3": 13.0, "Bader_charge_e": -0.15}, "top_over_the_lowest_form_eV": {"r²SCAN": 1.89}}, {"hop": 3, "between_forms": ["D", "E"], "atoms_that_move_A": [["Cu", 4.34], ["Ag", 2.73], ["Cu", 2.51], ["Cu", 0.84]], "Ag_at_the_top": {"height_A": 1.83, "neighbours_A": {"Cu": [2.39, 2.39, 2.46, 2.49, 2.56, 2.64, 2.65, 2.83, 2.85, 2.93]}, "next_atom_beyond_those_A": 3.21, "Voronoi_volume_A3": 13.6, "Bader_charge_e": -0.12}, "top_over_its_two_ends_eV": {"r²SCAN": [1.29, 0.92]}, "top_over_the_lowest_form_eV": {"r²SCAN": 1.94}}], "lowest_route_along_[001]": {"hops_in_a_repeat": 3, "repeat_A": {"[001]": 3.58, "[1-40]": 0.0}, "highest_hop": 1, "migration_barrier_eV": {"r²SCAN": 1.06, "PBEsol": 1.11, "RPBE": 0.92}}, "lowest_route_along_[1-40]": {"hops_in_a_repeat": 9, "repeat_A": {"[001]": 1.79, "[1-40]": 7.37}, "highest_hop": 3, "migration_barrier_eV": {"r²SCAN": 1.94, "PBEsol": 2.0, "RPBE": 1.65}}}], "result": {"in the perfect crystal": {"carried_in_r²SCAN_by": "Ag in place of Cu, with one Cu vacancy", "activation_energy_eV": {"r²SCAN": 1.8, "PBEsol": 1.92, "RPBE": 1.56}}, "along [001]": {"carried_in_r²SCAN_by": "Ag as an interstitial, or on a site beside an interstitial Cu atom", "activation_energy_eV": {"r²SCAN": 1.39, "PBEsol": 1.45, "RPBE": 1.22}}, "along [1-40]": {"carried_in_r²SCAN_by": "Ag in place of Cu, with one Cu vacancy", "activation_energy_eV": {"r²SCAN": 2.11, "PBEsol": 2.18, "RPBE": 1.8}}, "segregation_energy_eV_negative_if_bound": {"r²SCAN": -0.87, "PBEsol": -0.84, "RPBE": -0.73}, "easiest_top_over_the_lowest_state_in_the_perfect_crystal_eV": {"r²SCAN": 0.52, "PBEsol": 0.61, "RPBE": 0.49}, "easiest_direction_less_the_perfect_crystal_eV": {"r²SCAN": -0.41, "PBEsol": -0.47, "RPBE": -0.34}, "agreement": "The methods agree on the sign. In r²SCAN, PBEsol and RPBE the activation energy is lower along the boundary. They span 0.13 eV, or 28% of the largest.", "with_the_segregation_energy_counted": {"about": "That difference plus the segregation energy is the change in the activation energy of the flux of Ag, while it's dilute and in equilibrium with the perfect crystal. A strongly bound one soon fills its sites, and then gains less.", "easiest_direction_less_the_perfect_crystal_eV": {"r²SCAN": -1.28, "PBEsol": -1.31, "RPBE": -1.07}, "agreement": "The methods agree on the sign. In r²SCAN, PBEsol and RPBE that flux has a lower activation energy along the boundary. They span 0.24 eV, or 18% of the largest."}, "log10_rates": {"about": "The common logarithm of (kT/h) exp(−E/kT), per second, with that activation energy as E. The prefactor is assumed, and entropies and correlation are left out, so it may be off by a few powers of ten.", "at_100_C": {"easiest direction": {"r²SCAN": -5.9, "PBEsol": -6.7, "RPBE": -3.6, "spread": 3.1}, "perfect crystal": {"r²SCAN": -11.4, "PBEsol": -13.0, "RPBE": -8.2, "spread": 4.8}}, "at_400_C": {"easiest direction": {"r²SCAN": 2.7, "PBEsol": 2.3, "RPBE": 4.0, "spread": 1.7}, "perfect crystal": {"r²SCAN": -0.3, "PBEsol": -1.2, "RPBE": 1.5, "spread": 2.7}}}}, "structures": {"of": "Ag as an interstitial, or on a site beside an interstitial Cu atom, at the boundary, relaxed in r²SCAN", "cell_A": [[5.3635, -7.3714, 0.0], [5.3635, 7.3714, 0.0], [0.0, 0.0, 23.923]], "boundary_at_z_A": 11.96, "symbols": "Cu Cu Cu Cu Cu Cu Cu Cu Cu Cu Cu Cu Cu Cu Cu Cu Cu Cu Cu Cu Cu Cu Cu Cu Cu Cu Cu Cu Cu Cu Cu Cu Cu Cu Cu Cu Cu Cu Cu Cu Cu Cu Cu Cu Cu Cu Cu Cu Cu Cu Cu Cu Cu Cu Cu Cu Cu Cu Cu Cu Cu Cu Cu Cu Cu Cu Cu Cu Cu Cu Cu Cu Cu Cu Cu Cu Cu Cu Cu Cu Cu Cu Cu Cu Cu Cu Cu Cu Cu Cu Cu Cu Cu Cu Cu Cu Cu Cu Cu Cu Cu Cu Cu Cu Cu Cu Cu Cu Cu Cu Cu Cu Cu Cu Cu Cu Cu Cu Cu Cu Cu Cu Cu Cu Cu Cu Cu Cu Cu Cu Cu Cu Cu Cu Cu Cu Cu Cu Cu Cu Cu Cu Cu Cu Cu Cu Cu Cu Cu Cu Cu Cu Cu Cu Cu Cu Cu Cu Cu Cu Cu Cu Ag", "lowest_form_A": [[1.79, 3.15, 0.0], [0.0, 5.0, 0.0], [1.79, 6.81, 0.0], [0.0, 1.58, 1.15], [0.0, 7.17, 1.53], [1.79, 5.32, 1.85], [1.79, 5.32, 22.07], [0.0, 7.17, 22.39], [0.0, 1.58, 22.77], [5.36, 3.15, 0.0], [3.58, 5.0, 0.0], [5.36, 6.81, 0.0], [3.58, 1.58, 1.15], [3.58, 7.17, 1.53], [5.36, 5.32, 1.85], [5.36, 5.32, 22.07], [3.58, 7.17, 22.39], [3.58, 1.58, 22.77], [8.94, 3.15, 0.0], [7.15, 5.0, 0.0], [8.94, 6.81, 0.0], [7.15, 1.58, 1.15], [7.15, 7.17, 1.53], [8.94, 5.32, 1.85], [8.94, 5.32, 22.07], [7.15, 7.17, 22.39], [7.15, 1.58, 22.77], [0.0, 3.71, 2.18], [1.79, 2.01, 2.73], [0.0, 0.19, 3.2], [-0.0, 5.82, 3.6], [1.79, 4.13, 4.01], [-0.0, 2.41, 4.41], [1.79, 0.65, 4.88], [1.79, 6.28, 5.32], [-0.02, 4.55, 5.75], [1.79, 2.83, 6.12], [-0.0, 1.11, 6.57], [0.01, 6.72, 7.02], [1.79, 4.95, 7.43], [0.0, 3.26, 7.9], [1.8, 1.59, 8.24], [1.8, 7.19, 8.7], [0.11, 5.36, 9.16], [1.84, 3.64, 9.74], [0.01, 2.04, 10.07], [1.8, 0.34, 10.25], [1.92, 5.82, 10.79], [-1.62, 5.79, 10.72], [1.84, 2.25, 11.97], [0.04, 0.5, 11.94], [1.88, 5.81, 13.14], [1.79, 0.25, 13.63], [0.02, 1.99, 13.86], [1.83, 3.62, 14.19], [0.06, 5.33, 14.75], [1.8, 7.14, 15.22], [1.8, 1.54, 15.66], [0.0, 3.22, 16.02], [1.78, 4.92, 16.47], [0.0, 6.68, 16.9], [0.0, 1.07, 17.36], [1.79, 2.8, 17.79], [-0.01, 4.52, 18.17], [1.79, 6.26, 18.6], [1.79, 0.63, 19.04], [-0.0, 2.39, 19.51], [1.79, 4.11, 19.92], [-0.0, 5.81, 20.32], [0.0, 0.18, 20.73], [1.79, 2.0, 21.2], [0.0, 3.71, 21.74], [3.58, 3.71, 2.18], [5.36, 2.01, 2.72], [3.57, 0.19, 3.2], [3.58, 5.82, 3.6], [5.37, 4.12, 4.01], [3.58, 2.41, 4.41], [5.37, 0.66, 4.87], [5.38, 6.28, 5.34], [3.6, 4.55, 5.75], [5.38, 2.83, 6.16], [3.59, 1.1, 6.57], [3.58, 6.74, 7.0], [5.39, 4.98, 7.5], [3.6, 3.24, 7.89], [5.39, 1.56, 8.32], [5.34, 7.18, 8.72], [3.52, 5.38, 9.06], [5.34, 3.66, 9.74], [3.61, 2.02, 10.08], [5.42, 0.2, 10.41], [5.03, 5.75, 10.79], [3.51, 4.11, 12.04], [5.28, 2.27, 11.97], [3.55, 0.48, 11.95], [5.16, 5.73, 13.16], [5.38, 0.16, 13.51], [3.59, 1.97, 13.85], [5.34, 3.6, 14.2], [3.54, 5.34, 14.82], [5.35, 7.14, 15.22], [5.36, 1.5, 15.62], [3.59, 3.21, 16.03], [5.38, 4.94, 16.42], [3.58, 6.7, 16.92], [3.58, 1.06, 17.35], [5.37, 2.8, 17.77], [3.59, 4.53, 18.17], [5.38, 6.26, 18.59], [5.36, 0.63, 19.05], [3.58, 2.39, 19.51], [5.37, 4.11, 19.92], [3.58, 5.81, 20.32], [3.58, 0.18, 20.73], [5.36, 2.0, 21.2], [3.58, 3.71, 21.74], [7.15, 3.71, 2.18], [8.94, 2.01, 2.72], [7.15, 0.19, 3.19], [7.16, 5.82, 3.6], [8.93, 4.12, 4.0], [7.15, 2.41, 4.41], [8.94, 0.66, 4.86], [8.94, 6.27, 5.34], [7.16, 4.55, 5.77], [8.93, 2.84, 6.16], [7.15, 1.12, 6.57], [7.16, 6.72, 7.07], [8.93, 4.98, 7.55], [7.15, 3.28, 7.94], [8.93, 1.57, 8.3], [8.98, 7.19, 8.71], [7.11, 5.39, 9.31], [8.94, 3.65, 9.74], [7.14, 2.07, 10.12], [8.92, 0.28, 10.38], [7.1, 6.05, 11.87], [7.15, 3.78, 12.22], [9.0, 2.25, 11.97], [7.16, 0.57, 11.97], [9.05, 5.74, 13.16], [8.95, 0.22, 13.54], [7.14, 1.95, 13.9], [8.94, 3.6, 14.2], [7.13, 5.32, 14.63], [8.96, 7.13, 15.21], [8.95, 1.52, 15.63], [7.15, 3.23, 16.01], [8.93, 4.94, 16.4], [7.16, 6.68, 16.86], [7.15, 1.08, 17.35], [8.94, 2.81, 17.77], [7.16, 4.53, 18.16], [8.94, 6.25, 18.59], [8.94, 0.64, 19.06], [7.15, 2.39, 19.51], [8.93, 4.11, 19.92], [7.15, 5.81, 20.32], [7.15, 0.18, 20.73], [8.94, 2.0, 21.2], [7.15, 3.71, 21.74], [5.46, -3.18, 11.96]], "top_of_the_easiest_route_A": [[1.79, 3.15, 0.0], [0.0, 5.0, 0.0], [1.79, 6.81, 0.0], [0.0, 1.58, 1.15], [0.0, 7.17, 1.53], [1.79, 5.32, 1.85], [1.79, 5.32, 22.07], [0.0, 7.17, 22.39], [0.0, 1.58, 22.77], [5.36, 3.15, 0.0], [3.58, 5.0, 0.0], [5.36, 6.81, 0.0], [3.58, 1.58, 1.15], [3.58, 7.17, 1.53], [5.36, 5.32, 1.85], [5.36, 5.32, 22.07], [3.58, 7.17, 22.39], [3.58, 1.58, 22.77], [8.94, 3.15, 0.0], [7.15, 5.0, 0.0], [8.94, 6.81, 0.0], [7.15, 1.58, 1.15], [7.15, 7.17, 1.53], [8.94, 5.32, 1.85], [8.94, 5.32, 22.07], [7.15, 7.17, 22.39], [7.15, 1.58, 22.77], [0.0, 3.71, 2.18], [1.79, 2.0, 2.72], [0.0, 0.18, 3.19], [-0.0, 5.82, 3.6], [1.79, 4.12, 4.0], [-0.0, 2.39, 4.4], [1.78, 0.64, 4.86], [1.81, 6.27, 5.3], [0.0, 4.53, 5.74], [1.78, 2.81, 6.12], [-0.01, 1.06, 6.56], [0.01, 6.74, 6.94], [1.82, 4.94, 7.43], [-0.01, 3.2, 7.88], [1.75, 1.54, 8.25], [1.77, 7.18, 8.7], [0.01, 5.37, 8.93], [1.69, 3.67, 9.75], [0.02, 1.95, 10.1], [1.83, 0.22, 10.3], [1.36, 5.87, 10.77], [0.02, 4.03, 11.97], [1.8, 2.3, 11.96], [0.07, 0.38, 11.96], [1.37, 5.87, 13.16], [1.83, 0.22, 13.62], [0.01, 1.94, 13.82], [1.69, 3.66, 14.17], [0.01, 5.36, 14.98], [1.77, 7.17, 15.23], [1.75, 1.53, 15.67], [-0.01, 3.2, 16.04], [1.82, 4.94, 16.49], [0.01, 6.73, 16.98], [-0.01, 1.05, 17.36], [1.78, 2.81, 17.8], [0.0, 4.53, 18.18], [1.81, 6.26, 18.62], [1.78, 0.63, 19.06], [-0.0, 2.39, 19.52], [1.79, 4.12, 19.93], [0.0, 5.82, 20.32], [0.0, 0.18, 20.74], [1.79, 2.0, 21.21], [0.0, 3.71, 21.74], [3.57, 3.71, 2.17], [5.36, 2.01, 2.71], [3.57, 0.19, 3.19], [3.58, 5.81, 3.59], [5.37, 4.11, 3.99], [3.57, 2.4, 4.4], [5.37, 0.66, 4.84], [5.37, 6.25, 5.33], [3.6, 4.53, 5.73], [5.37, 2.83, 6.13], [3.57, 1.1, 6.54], [3.58, 6.69, 7.04], [5.38, 4.96, 7.52], [3.55, 3.26, 7.86], [5.38, 1.54, 8.22], [5.35, 7.13, 8.74], [3.47, 5.33, 9.26], [5.4, 3.57, 9.57], [3.48, 2.0, 9.92], [5.35, 0.48, 10.36], [5.37, 5.65, 10.71], [3.34, 5.49, 11.96], [7.0, 3.55, 11.99], [3.57, 0.58, 11.96], [5.37, 5.64, 13.2], [5.35, 0.46, 13.56], [3.48, 1.99, 14.0], [5.41, 3.57, 14.35], [3.47, 5.32, 14.66], [5.35, 7.12, 15.18], [5.38, 1.54, 15.71], [3.56, 3.25, 16.06], [5.38, 4.95, 16.4], [3.58, 6.68, 16.88], [3.56, 1.09, 17.38], [5.38, 2.82, 17.79], [3.6, 4.53, 18.19], [5.37, 6.25, 18.6], [5.37, 0.66, 19.08], [3.57, 2.4, 19.52], [5.37, 4.11, 19.93], [3.58, 5.81, 20.33], [3.57, 0.19, 20.74], [5.36, 2.01, 21.21], [3.57, 3.71, 21.75], [7.16, 3.71, 2.17], [8.94, 2.01, 2.71], [7.16, 0.19, 3.18], [7.15, 5.81, 3.59], [8.94, 4.12, 4.0], [7.16, 2.4, 4.4], [8.95, 0.63, 4.85], [8.93, 6.27, 5.31], [7.15, 4.53, 5.73], [8.95, 2.8, 6.13], [7.18, 1.09, 6.55], [7.15, 6.69, 7.05], [8.92, 4.94, 7.43], [7.21, 3.24, 7.88], [8.97, 1.51, 8.31], [8.98, 7.16, 8.66], [7.28, 5.33, 9.28], [9.04, 3.65, 9.78], [7.25, 2.02, 10.02], [8.91, 0.14, 10.42], [9.38, 5.84, 10.76], [7.37, 5.87, 11.95], [9.04, 2.22, 11.96], [7.11, 0.62, 11.96], [9.38, 5.83, 13.15], [8.91, 0.13, 13.49], [7.25, 2.0, 13.92], [9.04, 3.64, 14.14], [7.28, 5.32, 14.64], [8.98, 7.15, 15.26], [8.98, 1.5, 15.61], [7.21, 3.24, 16.04], [8.92, 4.94, 16.49], [7.15, 6.68, 16.87], [7.18, 1.08, 17.37], [8.95, 2.79, 17.79], [7.14, 4.53, 18.19], [8.93, 6.27, 18.61], [8.95, 0.63, 19.07], [7.16, 2.4, 19.52], [8.94, 4.11, 19.92], [7.15, 5.81, 20.33], [7.16, 0.19, 20.74], [8.94, 2.01, 21.21], [7.16, 3.71, 21.75], [4.45, 3.18, 11.96]]}, "notes_on_the_results": {"doubts": ["For Ag as an interstitial, or on a site beside an interstitial Cu atom, at the boundary: its highest hop along [001] moves 4 atoms at once, by 8.5 Å in all, in a cell only 9.1 Å wide, so its barrier may depend on that width.", "For Ag as an interstitial, or on a site beside an interstitial Cu atom, at the boundary: its highest hop along [1-40] moves 4 atoms at once, by 10.4 Å in all, in a cell only 9.1 Å wide, so its barrier may depend on that width."]}, "run_times": ["search for forms and paths on the learned potential PET-MAD, 28 runs (107 to 163 atoms): 2 to 5,897 s each on 8 vCPUs (AMD EPYC, AMD EPYC 9755, Intel Xeon).", "search for forms and paths on the learned potential PET-MAD, 4 runs (161 to 163 atoms): 35 to 8,094 s each on 16 vCPUs (AMD EPYC, AMD EPYC 9755).", "force constants on the learned potential PET-MAD, from which DFT's optimiser starts, 68 runs (161 to 163 atoms): 42 to 245 s each on 8 vCPUs (AMD EPYC, AMD EPYC 9755, Intel Xeon).", "r²SCAN relaxations of forms, paths and saddles in the DFT code, 21 runs (161 to 163 atoms): 124 to 652 s each on 16 vCPUs (AMD EPYC 9755, Intel Xeon 6975P-C).", "r²SCAN single point, with a search for lower electronic states, in the DFT code, 2 runs (108 to 162 atoms): 371 to 1,636 s each on 16 vCPUs (AMD EPYC, AMD EPYC 9755).", "PBEsol stresses of the perfect crystal, for its lattice, in the DFT code (1 atoms): 4 s on 16 vCPUs (AMD EPYC).", "PBEsol single point, with a search for lower electronic states, in the DFT code (162 atoms): 754 s on 16 vCPUs (Intel Xeon 6975P-C).", "RPBE stresses of the perfect crystal, for its lattice, in the DFT code (1 atoms): 5 s on 16 vCPUs (AMD EPYC).", "RPBE single point, with a search for lower electronic states, in the DFT code (162 atoms): 960 s on 16 vCPUs (AMD EPYC 9755).", "r²SCAN relaxations of forms, paths and saddles in the DFT code, 55 runs (161 to 163 atoms): 9 to 96 s each on one H100.", "r²SCAN single point, with a search for lower electronic states, in the DFT code, 24 runs (161 to 163 atoms): 54 to 68 s each on one H100.", "PBEsol single point, with a search for lower electronic states, in the DFT code, 9 runs (161 to 163 atoms): 27 to 35 s each on one H100.", "RPBE single point, with a search for lower electronic states, in the DFT code, 9 runs (161 to 163 atoms): 27 to 39 s each on one H100.", "r²SCAN single point, with a search for lower electronic states, in the DFT code, 6 runs (107 to 162 atoms): 30 to 60 s each on one H200.", "PBEsol single point, with a search for lower electronic states, in the DFT code (162 atoms): 26 s on one H200.", "RPBE single point, with a search for lower electronic states, in the DFT code (162 atoms): 27 s on one H200.", "r²SCAN relaxations of forms, paths and saddles in the DFT code, 5 runs (107 to 108 atoms): 112 to 217 s each on 8 vCPUs (AMD EPYC).", "PBEsol single point, with a search for lower electronic states, in the DFT code, 4 runs (107 to 108 atoms): 311 to 349 s each on 8 vCPUs (AMD EPYC).", "RPBE single point, with a search for lower electronic states, in the DFT code, 4 runs (107 to 108 atoms): 305 to 349 s each on 8 vCPUs (AMD EPYC)."]}